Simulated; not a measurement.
{"formula": "YSc3(BO3)4", "space_group": "P-1", "property": "lattice thermal conductivity", "of": {"temperature_K": 600}, "method": {"name": "the phonons' Boltzmann equation with three-phonon, four-phonon and isotope scattering, and wave-like tunnelling between branches, on forces from r²SCAN", "program": "The DFT code, phono3py 4.13 and FourPhonon 1.3, with our own scripts for the force constants", "known_error": "In our test of r²SCAN near 300 K on 44 crystals that are bonded in three dimensions, it lay typically 13% above single crystals' measured values and 50% above polycrystals', and one in ten was off by a factor of 2."}, "notes": ["Y and Sc are ordered here on sites with like surroundings, over which a real sample may mix them at random. The conductivity is the ordered model's. Scattering by disorder is left out, so the disordered alloy's may be several times lower, above all where it mixes unlike masses.", "The conductivity is a mean over directions, for the perfect lattice as it is at 0 K, whether or not that survives to this temperature.", "The force constants were fitted to the forces in 142 randomly displaced supercells, with Born charges found by perturbation theory with r²SCAN.", "The strongest bonds set the cubic forces' share, which says little of a loosely held atom.", "The carriers' medians are weighted by the heat that each mode carries, and that of the free path needn't be the product of the other two. These medians follow whichever modes still carry the heat, so more scattering can raise them.", "Branches are counted from the lowest at each wavevector.", "The phonons' mesh has 315 wavevectors, and a listed mode's share of the heat is that of all its equivalent wavevectors together. The modes nearest Γ also stand for the longer waves that the mesh misses, so their shares, and those of the lowest frequencies, depend on the mesh.", "Tunnelling between branches is in the conductivity, and is left out of the shares of the heat and of the medians.", "An element's sites are numbered in the order in which the structure lists them.", "Wavevectors q are in the reciprocal axes of the conventional cell.", "The remaining notes are on the crystal's structure and ground state.", "The gap in r²SCAN is typically 20 to 30% too narrow, by our tests."], "structure": {"cell": {"a": 4.812, "b": 5.901, "c": 7.639, "alpha": 105.11, "beta": 90.13, "gamma": 90.04}, "sites": [["Y", "1a", 0, 0, 0], ["Sc", "1b", 0, 0, 0.5], ["Sc", "1e", 0.5, 0.5, 0], ["Sc", "1h", 0.5, 0.5, 0.5], ["B", "2i", 0.0025, 0.4933, 0.7461], ["B", "2i", 0.4973, 0.9966, 0.2588], ["O", "2i", 0.1436, 0.3534, 0.6007], ["O", "2i", 0.1512, 0.6267, 0.8909], ["O", "2i", 0.2124, 0.997, 0.2637], ["O", "2i", 0.2847, 0.4955, 0.2509], ["O", "2i", 0.3513, 0.8536, 0.6061], ["O", "2i", 0.3721, 0.1506, 0.8874]], "relaxed_in": "r²SCAN", "starting_structure": "a guess, made by putting other elements into another crystal's structure, and relaxing or resizing it with learned potentials"}, "values": {"conductivity_W_per_m_K": 4.0, "conductivity_by_axis_W_per_m_K": {"a": 4.2, "b": 3.8, "c": 3.8}, "principal_conductivities_W_per_m_K": [3.5, 4.2, 4.4], "isotopically_pure_conductivity_W_per_m_K": 4.1, "conductivity_in_100_nm_grains_W_per_m_K": 3.5, "conductivity_by_axis_within_one_100_nm_grain_W_per_m_K": {"a": 3.7, "b": 3.2, "c": 3.3}, "frequency_below_which_heat_is_carried_in_100_nm_grains_cm-1": {"50%": 113, "90%": 312}, "percent_of_heat_by_the_lowest_three_branches_in_100_nm_grains": 51, "lattice_thermal_diffusivity_mm2_per_s": 1.2, "isochoric_heat_capacity_MJ_per_m3_K": 3.36, "heat_carriers": {"median_free_path_nm": 9.5, "median_speed_km_per_s": 3.7, "median_lifetime_ps": 2.2, "percent_of_heat_capacity_that_carries_half_the_heat": 1.0}, "frequency_below_which_heat_is_carried_cm-1": {"50%": 97, "90%": 283}, "percent_of_heat_by_frequency_cm-1": {"0 to 50": 14, "50 to 100": 37, "100 to 150": 18, "150 to 200": 11, "200 to 250": 8, "250 to 300": 4, "300 to 350": 1, "350 to 400": 1, "400 to 450": 2, "over 450": 5}, "percent_of_heat_by_branch": {"1": 20, "2": 23, "3": 15, "4": 5, "5": 5, "6": 5, "7 to 60": 28}, "modes_that_carry_the_most_heat": [{"branch": 2, "at": "q = (0, 1/7, 0)", "equivalent_wavevectors": 2, "frequency_cm-1": 35, "speed_km_per_s": 4.2, "lifetime_ps": 26, "percent_of_heat": 3.3}, {"branch": 3, "at": "q = (0, 0, 1/5)", "equivalent_wavevectors": 2, "frequency_cm-1": 75, "speed_km_per_s": 8.1, "lifetime_ps": 5.4, "percent_of_heat": 2.8}, {"branch": 3, "at": "q = (1/9, 0, 0)", "equivalent_wavevectors": 2, "frequency_cm-1": 72, "speed_km_per_s": 8.9, "lifetime_ps": 5.1, "percent_of_heat": 2.7}, {"branch": 3, "at": "q = (0, 1/7, −1/5)", "equivalent_wavevectors": 2, "frequency_cm-1": 78, "speed_km_per_s": 7.0, "lifetime_ps": 7.0, "percent_of_heat": 2.6}, {"branch": 3, "at": "q = (0, 1/7, 0)", "equivalent_wavevectors": 2, "frequency_cm-1": 73, "speed_km_per_s": 8.3, "lifetime_ps": 4.6, "percent_of_heat": 2.2}, {"branch": 1, "at": "q = (1/9, 0, 0)", "equivalent_wavevectors": 2, "frequency_cm-1": 30, "speed_km_per_s": 3.9, "lifetime_ps": 17, "percent_of_heat": 1.7}, {"branch": 1, "at": "q = (0, 1/7, 0)", "equivalent_wavevectors": 2, "frequency_cm-1": 32, "speed_km_per_s": 3.8, "lifetime_ps": 15, "percent_of_heat": 1.5}, {"branch": 2, "at": "q = (0, 0, 1/5)", "equivalent_wavevectors": 2, "frequency_cm-1": 50, "speed_km_per_s": 5.3, "lifetime_ps": 7.0, "percent_of_heat": 1.5}], "heat_capacity_weighted_anharmonic_linewidth_percent_of_frequency": 3.4, "cubic_forces_at_classical_thermal_displacements_percent_of_harmonic": 19, "four_phonon_percent_of_heat_carrying_phonons_scattering": 10, "tunnelling_percent_of_conductivity": 20}, "ground_state": {"method": "r²SCAN", "program": "dft", "energy_above_hull_meV_per_atom": 14, "magnetic_order": "none"}, "notes_on_the_results": {"notes": ["The direction of the lowest principal value lies 37° from c.", "The conductivity would be 10% higher without four-phonon scattering, and unchanged in the relaxation-time approximation.", "Our own correction for the longest sound waves, which phono3py's mesh samples poorly, gives 12% of the conductivity.", "The grains' walls are taken to scatter every phonon. The conductivity in grains includes 0.81 W/(m K) of tunnelling, which was calculated again with the walls' scattering added to the modes' widths. The values by axis within one grain include tunnelling.", "Tunnelling isn't calculated again for the mean values without four-phonon scattering and with one isotope of each element, but is held at 0.80 W/(m K).", "By the fitted force constants, the lowest optical mode at Γ is 77 cm⁻¹, with 39% of its kinetic energy on Y, 30% on Sc (14% on Sc2) and 29% on O; and the lowest mode of the waves that double the cell, at q = (1/2, 1/2, 0), is 65 cm⁻¹, with 55% of its kinetic energy on Y, 22% on O and 20% on Sc. A mode can be low because its atoms are heavy, so these shares needn't show which atom is held most loosely.", "A separate calculation of its harmonic spectrum, by frozen waves, found no imaginary mode at its own wavevectors."]}, "run_times": {"this_property": ["Drawing of randomly displaced supercells: 4 s on 4 vCPUs (AMD EPYC).", "r²SCAN single point, 122 runs: from 4 s (80 atoms, 4 k-points) to 20 s (100 atoms, 2×2×2 k-mesh) on 16 vCPUs, summing to 22 min.", "r²SCAN single point, 24 runs: from 14 s to 21 s (both of those: 60 atoms, 6 k-points) on 4 vCPUs (AMD EPYC), summing to 7.5 min.", "r²SCAN DFPT permittivity and Born charges with their ground state (20 atoms, 48 k-points, further k-points of its own for the field's response): 17 s on 16 vCPUs (AMD EPYC).", "phono3py and FourPhonon, phonon Boltzmann transport with three-phonon scattering and randomly sampled four-phonon processes, after a fit of force constants to given forces (20 atoms, 315 three-phonon q-points): 14 min on 16 vCPUs (Intel Xeon).", "Together these used 10 vCPU-hours."]}}